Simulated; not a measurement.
{"property": "energy of slip along a plane", "host": "MoSi2", "host_structure": "C11b", "slip": "slip by [1 0 0] on (0 1 0)", "series": ["The slip by [1 0 0] on (0 1 0) in C11b crystals", "Slip in C11b MoSi2"], "definition": "It's the generalised stacking-fault energy: the excess over the perfect crystal, for each unit of area, as the crystal above a plane slips on that below. Its highest value is the unstable fault energy, and isn't a dislocation's Peierls barrier. On the straight path the atoms and the cell relax only along the normal. Its second half mirrors its first. On the free path they also relax sideways, at right angles to the vector. No atom relaxes along the vector, and the plane keeps its smallest cell, so a lower route may exist. Where the plane has unlike gaps between its layers of atoms, the curve is for one of them, which the structure shows.", "method": "r²SCAN, with plane waves and PAW, in a leaning periodic cell of 42 atoms with no vacuum, and one slip plane in its 22 Å. The learned potential PET-MAD mapped 121 shifts, up to 1.1 Å to either side of the straight path. Its lowest route gave the free path's starts. The plane waves faded out smoothly about a cutoff of 450 eV, with Gaussian smearing of 0.2 eV, and energies are taken to zero width. It was relaxed on 10×4×1 k-points, and its energy is on 18×7×2 (generalised). The DFT code's search for lower electronic states ran on each final structure, on the coarser mesh, and included magnetic ones. PBEsol, RPBE and LDA repeated the highest points as single points on r²SCAN's structures, at 300, 300 and 300 eV. The structures were scaled by 0.998 for PBEsol, 1.010 for RPBE and 0.993 for LDA, which brings the pure host to that functional's own volume. There is no spin–orbit coupling, and no vibration or temperature. Neighbours are listed out to 3.14 Å, or to 1.22 times the nearest one's distance if that is more.", "known_errors": "The energy of slip hasn't been checked against measurements. Cells half as long again moved six curves' tops by 0.3% on average. A search on a wider grid, with about four times the points, found no lower unbroken path for any of 20 curves drawn at random.", "geometry_r2SCAN": {"vector_in_the_printed_cells_ang": [-3.202, 0.0, 0.0], "its_length_ang": 3.202, "gap_between_the_atomic_planes_ang": 1.601}, "straight_path": {"highest_energy_mJ_per_m2": {"r2SCAN": 2275, "PBEsol": 2425, "RPBE": 2132, "LDA": 2428}, "agreement": "The methods agree on the sign. They span 296, or 13% of their mean size.", "its_share_of_the_vector": 0.5, "steepest_slope_r2SCAN_GPa": 23.72, "curve_r2SCAN": {"share_of_the_vector": [0.083, 0.167, 0.25, 0.333, 0.417, 0.5], "energy_mJ_per_m2": [307, 918, 1464, 1876, 2163, 2275], "restoring_stress_GPa": [20.44, 22.93, 17.87, 13.18, 7.76, 0.0], "expansion_along_the_normal_ang": [0.03, 0.11, 0.18, 0.24, 0.28, 0.3], "shortest_distance_across_the_plane_ang": ["Mo–Si 2.49", "Mo–Si 2.46", "Mo–Si 2.47", "Mo–Si 2.47", "Mo–Si 2.48", "Mo–Si 2.48"]}, "at_the_highest_point_r2SCAN": {"on_the_coarser_mesh_mJ_per_m2": 2270, "nearest_inequivalent_atoms": [{"element": "Si", "height_ang": -1.06, "neighbours_ang": "1 Mo at 2.484, 1 Si at 2.494, 2 Si at 2.545, 2 Mo at 2.551, 1 Si at 2.576, 1 Mo at 2.621, 1 Si at 3.113", "bader_charge_e": -0.08}, {"element": "Si", "height_ang": 1.05, "neighbours_ang": "1 Mo at 2.484, 1 Si at 2.494, 2 Si at 2.545, 2 Mo at 2.551, 1 Si at 2.576, 1 Mo at 2.621, 1 Si at 3.113", "bader_charge_e": -0.08}, {"element": "Mo", "height_ang": 1.06, "neighbours_ang": "2 Si at 2.484, 4 Si at 2.511, 2 Si at 2.621, 1 Mo at 3.095", "bader_charge_e": 0.19}, {"element": "Si", "height_ang": 2.51, "neighbours_ang": "2 Mo at 2.511, 2 Si at 2.545, 1 Si at 2.576, 1 Mo at 2.622, 2 Mo at 2.636, 2 Si at 2.659", "bader_charge_e": -0.07}, {"element": "Mo", "height_ang": 2.56, "neighbours_ang": "4 Si at 2.551, 4 Si at 2.605, 2 Si at 2.622", "bader_charge_e": 0.07}, {"element": "Mo", "height_ang": 4.16, "neighbours_ang": "4 Si at 2.594, 2 Si at 2.621, 4 Si at 2.636, 1 Mo at 3.095", "bader_charge_e": 0.19}], "cell_ang": [[3.202, 0.0, 0.0], [0.0, 7.818, 0.0], [-1.601, 0.0, 22.709]], "atoms_ang": ["Mo 1.601 3.909 0.862", "Si 1.601 6.531 0.863", "Si 1.601 1.288 0.863", "Mo 0.000 0.000 2.462", "Si 0.000 2.621 2.462", "Si 0.000 5.197 2.462", "Mo 1.601 3.909 4.060", "Si 1.601 6.531 4.063", "Si 1.601 1.288 4.063", "Mo 0.000 0.000 5.665", "Si 0.000 2.621 5.666", "Si 0.000 5.197 5.666", "Mo 1.601 3.909 7.250", "Si 1.601 6.531 7.249", "Si 1.601 1.288 7.249", "Mo 0.000 0.000 8.850", "Si 0.000 2.621 8.902", "Si 0.000 5.197 8.902", "Mo 1.601 3.909 10.346", "Si 1.601 6.531 10.362", "Si 1.601 1.288 10.362", "Mo 1.601 0.000 12.487", "Si 1.601 2.621 12.470", "Si 1.601 5.197 12.470", "Mo 0.000 3.909 13.982", "Si 0.000 6.531 13.931", "Si 0.000 1.288 13.931", "Mo 1.601 0.000 15.582", "Si 1.601 2.621 15.583", "Si 1.601 5.197 15.583", "Mo 0.000 3.909 17.168", "Si 0.000 6.531 17.166", "Si 0.000 1.288 17.166", "Mo 1.601 0.000 18.772", "Si 1.601 2.621 18.770", "Si 1.601 5.197 18.770", "Mo 0.000 3.909 20.371", "Si 0.000 6.531 20.370", "Si 0.000 1.288 20.370", "Mo 1.601 0.000 21.970", "Si 1.601 2.621 21.969", "Si 1.601 5.197 21.969"]}}, "free_path": {"highest_energy_mJ_per_m2": {"r2SCAN": 2193, "PBEsol": 2350, "RPBE": 2061, "LDA": 2352}, "agreement": "The methods agree on the sign. They span 291, or 13% of their mean size.", "its_share_of_the_vector": 0.5, "curve_r2SCAN": {"share_of_the_vector": [0.083, 0.167, 0.25, 0.333, 0.417, 0.5, 0.583, 0.667, 0.75, 0.833, 0.917], "energy_mJ_per_m2": [306, 907, 1435, 1825, 2091, 2193, 2091, 1825, 1435, 907, 306], "restoring_stress_GPa": [20.25, 22.37, 17.11, 12.35, 7.24, 0.0, -7.24, -12.35, -17.11, -22.37, -20.26], "expansion_along_the_normal_ang": [0.03, 0.1, 0.17, 0.21, 0.24, 0.24, 0.24, 0.21, 0.17, 0.1, 0.03], "move_to_the_side_ang": [0.0, 0.0, 0.0, 0.0, 0.0, 0.0, 0.0, 0.0, 0.0, 0.0, 0.0], "shortest_distance_across_the_plane_ang": ["Si–Mo 2.50", "Mo–Si 2.47", "Si–Si 2.47", "Si–Si 2.45", "Si–Si 2.44", "Si–Si 2.43", "Si–Si 2.44", "Si–Si 2.45", "Si–Si 2.47", "Mo–Si 2.47", "Si–Mo 2.50"]}, "at_the_highest_point_r2SCAN": {"on_the_coarser_mesh_mJ_per_m2": 2187, "nearest_inequivalent_atoms": [{"element": "Mo", "height_ang": -4.12, "neighbours_ang": "4 Si at 2.597, 2 Si at 2.616, 4 Si at 2.622, 1 Mo at 3.104", "bader_charge_e": 0.18}, {"element": "Mo", "height_ang": -2.5, "neighbours_ang": "4 Si at 2.555, 4 Si at 2.619, 2 Si at 2.635", "bader_charge_e": 0.09}, {"element": "Si", "height_ang": -2.48, "neighbours_ang": "2 Si at 2.501, 2 Mo at 2.516, 1 Si at 2.548, 2 Mo at 2.622, 1 Mo at 2.635, 2 Si at 2.655", "bader_charge_e": -0.07}, {"element": "Si", "height_ang": -1.05, "neighbours_ang": "1 Si at 2.433, 1 Mo at 2.496, 2 Si at 2.501, 3 Mo at 2.554, 1 Si at 2.718, 1 Si at 3.077", "bader_charge_e": -0.1}, {"element": "Mo", "height_ang": -1.02, "neighbours_ang": "2 Si at 2.496, 4 Si at 2.516, 2 Si at 2.550, 1 Mo at 3.104", "bader_charge_e": 0.19}, {"element": "Si", "height_ang": 1.07, "neighbours_ang": "1 Si at 2.433, 1 Mo at 2.496, 2 Si at 2.501, 3 Mo at 2.554, 1 Si at 2.717, 1 Si at 3.077", "bader_charge_e": -0.1}], "cell_ang": [[3.202, 0.0, 0.0], [0.0, 7.818, 0.0], [-1.601, 0.0, 22.655]], "atoms_ang": ["Mo 1.601 3.910 0.894", "Si 1.601 6.532 0.895", "Si 1.601 1.289 0.895", "Mo 0.000 0.001 2.496", "Si 0.000 2.622 2.493", "Si 0.000 5.199 2.493", "Mo 1.601 3.910 4.093", "Si 1.601 6.532 4.096", "Si 1.601 1.289 4.096", "Mo 0.000 0.001 5.704", "Si 0.000 2.625 5.694", "Si 0.000 5.196 5.694", "Mo 1.601 3.910 7.284", "Si 1.601 6.526 7.285", "Si 1.601 1.294 7.285", "Mo 0.000 0.001 8.905", "Si 0.000 2.636 8.924", "Si 0.000 5.184 8.924", "Mo 1.601 3.910 10.388", "Si 1.601 6.461 10.361", "Si 1.601 1.360 10.361", "Mo 1.601 0.001 12.455", "Si 1.601 2.552 12.482", "Si 1.601 5.269 12.482", "Mo 0.000 3.911 13.938", "Si 0.000 6.546 13.919", "Si 0.000 1.275 13.919", "Mo 1.601 0.001 15.559", "Si 1.601 2.617 15.558", "Si 1.601 5.204 15.558", "Mo 0.000 3.911 17.139", "Si 0.000 6.534 17.148", "Si 0.000 1.287 17.148", "Mo 1.601 0.001 18.750", "Si 1.601 2.623 18.747", "Si 1.601 5.198 18.747", "Mo 0.000 3.911 20.347", "Si 0.000 6.531 20.350", "Si 0.000 1.290 20.350", "Mo 1.601 0.001 21.949", "Si 1.601 2.623 21.948", "Si 1.601 5.198 21.948"]}}, "perfect_crystal_r2SCAN": {"space_group": "I4/mmm (139)", "unstrained_cell_to_which_the_indices_refer": {"a_ang": 3.202, "b_ang": 3.202, "c_ang": 7.818, "alpha": 90.0, "beta": 90.0, "gamma": 90.0}, "bulk_modulus_at_fixed_shape_and_sites_GPa": 222, "atoms": [{"element": "Mo", "neighbours_ang": "8 Si at 2.605, 2 Si at 2.621", "bader_charge_e": 0.16}, {"element": "Si", "neighbours_ang": "1 Si at 2.576, 4 Mo at 2.605, 1 Mo at 2.621, 4 Si at 2.628", "bader_charge_e": -0.08}]}, "run_times": ["r²SCAN relaxation of the perfect crystal, in the DFT code (3 atoms): 56 s on 8 vCPUs (AMD EPYC).", "a search of paths of slip on the learned potential PET-MAD (24 atoms): 47 s on 16 vCPUs (AMD EPYC).", "r²SCAN single points of the perfect crystal, in the DFT code (42 atoms): 137 s on 8 vCPUs (AMD EPYC).", "r²SCAN relaxations and single points along a slip, in the DFT code, 17 runs (42 atoms): 116 to 282 s each on 16 vCPUs (AMD EPYC).", "PBEsol search for the perfect crystal's volume, in the DFT code (3 atoms): 12 s on 8 vCPUs (AMD EPYC).", "PBEsol single points on r²SCAN's structures, in the DFT code (42 atoms): 110 s on 16 vCPUs (AMD EPYC).", "RPBE search for the perfect crystal's volume, in the DFT code (3 atoms): 15 s on 8 vCPUs (AMD EPYC).", "RPBE single points on r²SCAN's structures, in the DFT code (42 atoms): 99 s on 16 vCPUs (AMD EPYC).", "LDA search for the perfect crystal's volume, in the DFT code (3 atoms): 12 s on 8 vCPUs (AMD EPYC).", "LDA single points on r²SCAN's structures, in the DFT code (42 atoms): 103 s on 16 vCPUs (AMD EPYC)."]}